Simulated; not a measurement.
{"property": "how strain changes a point defect's energies", "host": "α-Al2O3", "formula": "Al2O3", "defect": "La on a site of Al paired with a vacancy of O", "symbol": "La_Al–v_O", "method": "Plane-wave PAW DFT, in a supercell of 190 sites with one k-point away from Γ, Gaussian smearing of 0.01 eV and no symmetry, at 0 K and without vibrations, dispersion or spin–orbit coupling. Each charge starts from its own lowest site, structure and spin, which a search of many sites, rebonded shapes and random moves had found in r²SCAN and HSE06, without strain and with an older build. HSE06 relaxed the atoms to 0.005 eV/Å without strain, and to 0.01 at each strain of the series. DD-r²SCAN and r²SCAN each moved the atoms again, without strain. Each method has its own lattice and elastic constants, and its cutoff's middle is 510 eV in HSE06, 570 eV in DD-r²SCAN and 570 eV in r²SCAN. DD-r²SCAN is a dielectric-dependent global hybrid on r²SCAN, whose 32.2% of exact exchange is the inverse of r²SCAN's optical permittivity. G₀W₀ gives only the slope of the host's gap, on r²SCAN's orbitals and lattice and among 4×4×4 k-points. Each relaxed cell was searched for lower electronic states, with an open shell's net spin held. A strained one starts from the unstrained structure and magnetic order, so another form may come lower under strain. Dipoles come from the stress less the perfect supercell's, averaged over the defect's own symmetry. Charged formation energies have Kumagai and Oba's correction, with r²SCAN's static permittivity and its slope in the strain. Their dipoles take the band edge's own slope, in place of the program's estimated offset.", "known_error": "Against measurements, and as a share of their mean size, HSE06 missed the volumes of 12 dopants in Si, Ge, GaAs and diamond by 20% on average, the pressure shifts of 16 levels in Si, Ge, GaAs and InP by 19%, and the traceless dipoles of 6 defects in Si and diamond by 26%, with every clear sign right. Most of those levels' shifts are largely the band's own. No other host was checked, and so no oxide or nitride.", "definitions": "Strain and stress are positive in tension. The conventional cell's a lies along x and its b in the plane of x and y, and tensors are listed as xx, yy, zz, yz, xz and xy. The elastic dipole is minus the formation energy's slope in the strain, with the atoms' chemical potentials fixed. The relaxation volume is that energy's slope in the pressure, where 1 Å³ is 6.24 meV/GPa. It's the crystal's change of volume at a fixed number of sites. An atom's listed neighbours are only its nearest, and may leave out bonds that are over about a tenth longer. So these volumes and the series leave out the new site that a vacancy's atom may take elsewhere, which its formation volume and enthalpy would include. A charged defect's values depend on where its electrons go, and have the Fermi level tied to the valence band's top unless they name the conduction band. Where a strain splits either edge, dipoles and slopes take its mean, while the series takes the highest valence state and the lowest conduction one. Under biaxial strain the crystal is a film on the named plane with a free face, and under uniaxial stress a bar along the named direction with free sides, both by linear elasticity. Slopes are for the printed orientation under each equivalent plane or direction. The series takes at each sign the one that lowers the energy most, as if the defect could turn. Each charge is oriented and turned by itself, so the difference of two charges' printed slopes needn't be a level's. The values hold only for the printed form and its copies under the host's symmetry. Any form on an unlike site or along an unlike bond wasn't strained, though it can lie close in energy and have slopes of the other sign.", "notes": ["By the search it can also take the charge -2, -1 and +3, at which it wasn't strained.", "All the methods share a supercell and k-point that needn't have the host's symmetry. Where an unpaired electron has nearly equal orbitals to choose from, that can pick one or turn the dipole."], "host_crystal": {"space_group": "R-3c", "a_b_c_Å": {"HSE06": [4.753, 4.753, 12.98], "DD-r²SCAN": [4.719, 4.719, 12.89], "r²SCAN": [4.759, 4.759, 12.996]}, "volume_per_atom_Å3": {"HSE06": 8.46, "DD-r²SCAN": 8.29, "r²SCAN": 8.5}, "bulk_modulus_GPa": {"HSE06": 258, "DD-r²SCAN": 277, "r²SCAN": 255}, "elastic_constants_in_HSE06_GPa": {"C11": 500, "C12": 166, "C13": 121, "C14": 21, "C24": -21, "C33": 503, "C44": 150, "C56": 21, "C66": 167}, "band_gap_eV": {"HSE06": 8.17, "DD-r²SCAN": 10.51, "r²SCAN": 7.15}, "gap_under_pressure_meV_per_GPa": {"HSE06": 51.3, "DD-r²SCAN": 50.2, "r²SCAN": 49.6, "G₀W₀": 56.8}, "dipole_to_add_per_unit_charge_for_the_conduction_band_in_HSE06_eV": [17.6, 17.6, 5.3, 0.0, 0.0, 0.0]}, "states": [{"charge": 2, "net_spin_μB": 0, "structure_in_HSE06": {"point_group_within_0.1_Å": "1", "in_words": "One La has 4 O at 2.20 to 2.36 Å, 5 O at 2.70 to 2.98 Å and 5 Al at 3.01 to 3.12 Å, and lies 0.74 Å from a site of Al, which in the perfect crystal has 6 neighbours at a mean 1.91 Å. One Al lies between the sites, with 3 O at 1.77 to 1.80 Å, 3 O at 1.96 to 2.07 Å and 1 Al at 2.48 Å. A site of O, which in the perfect crystal has 4 neighbours at a mean 1.91 Å, is empty, with 1 La at 1.14 Å and 2 Al at 2.19 to 2.23 Å from its middle. A site of Al, which in the perfect crystal has 6 neighbours at a mean 1.91 Å, is empty, with 5 O at 1.83 to 2.08 Å from its middle. The host's other largest moves are Al by 0.38 Å.", "nearest_atoms_Å": ["La 1.13 0.70 0.75", "Al -0.89 -0.25 -1.75", "O 0.00 1.17 -1.17", "O -2.53 -0.13 -1.06", "O -0.05 -1.65 -0.98", "O -1.65 -1.50 -3.05", "O -1.49 1.06 1.27", "O -1.58 1.12 -3.12", "O 0.68 -0.31 -3.10", "O -1.56 -1.50 1.33", "O 0.70 2.81 1.20", "Al -1.07 -0.25 2.58", "Al 1.69 -1.88 2.20", "O 3.34 1.02 1.18", "O 2.31 -0.17 -1.10", "Al -0.84 -0.22 -4.23", "O -0.05 1.18 3.24", "O 2.24 -0.35 3.22", "O 2.25 2.44 -1.05", "O 3.11 -1.49 1.15"]}, "Bader_charges_and_volumes_in_HSE06": "La +2.13 e and 16.8 Å³; Al +2.58 e and 3.1 Å³; the perfect host's Al +2.59 e and 3.1 Å³; the perfect host's O -1.72 e and 12.0 Å³", "elastic_dipole_eV": {"HSE06": [16.1, 15.6, 41.8, -1.5, -1.4, -2.4], "DD-r²SCAN": [17.3, 16.3, 43.7, -1.7, -1.6, -2.7], "r²SCAN": [16.4, 15.5, 42.1, -1.5, -1.4, -2.6]}, "relaxation_volume_Å3": {"HSE06": 15.6, "DD-r²SCAN": 15.3, "r²SCAN": 15.8}, "relaxation_volume_with_the_Fermi_level_at_the_conduction_band_Å3": {"HSE06": 32.0, "DD-r²SCAN": 31.4, "r²SCAN": 31.7}, "slopes_of_the_formation_energy": {"meV_per_%_of_biaxial_strain": {"(0 0 1)": {"HSE06": -116, "DD-r²SCAN": -125, "r²SCAN": -121}}, "meV_per_%_of_strain_under_uniaxial_stress": {"[1 0 0]": {"HSE06": -47, "DD-r²SCAN": -54, "r²SCAN": -52}, "[0 1 0]": {"HSE06": -62, "DD-r²SCAN": -67, "r²SCAN": -65}, "[1 1 0]": {"HSE06": -13, "DD-r²SCAN": -11, "r²SCAN": -12}}}}, {"charge": 1, "net_spin_μB": 1, "structure_in_HSE06": {"point_group_within_0.04_Å": "1", "in_words": "One La has 2 O at 2.15 to 2.16 Å, 2 O at 2.41 to 2.42 Å, 1 O at 2.58 Å, 4 O at 2.76 to 2.97 Å and 4 Al at 2.96 to 3.10 Å, and lies 0.60 Å from a site of Al, which in the perfect crystal has 6 neighbours at a mean 1.91 Å. A site of O, which in the perfect crystal has 4 neighbours at a mean 1.91 Å, is empty, with 1 La at 1.44 Å and 3 Al at 2.05 to 2.19 Å from its middle. The host's other largest moves are O by 0.36 Å and O by 0.34 Å. The largest moments, in μB, are 0.28 on La, 0.20 on Al and 0.13 on Al.", "nearest_atoms_Å": ["La 0.40 0.58 -0.14", "Al 0.56 -2.12 1.09", "Al -1.94 -0.66 1.52", "O 2.53 0.69 0.15", "O -0.39 2.57 0.16", "Al -2.03 -0.62 -1.32", "O 1.32 -0.53 -2.08", "O -1.04 0.71 -2.09", "O -2.50 0.64 0.11", "O -1.07 0.85 2.18", "O 1.24 2.10 -2.06", "O 1.24 -0.66 2.21", "O 2.13 -1.82 0.14", "Al 2.97 -0.59 -1.23", "Al -1.94 2.23 1.02"]}, "Bader_charges_and_volumes_in_HSE06": "La +1.73 e and 17.5 Å³", "elastic_dipole_eV": {"HSE06": [25.3, 21.2, 20.7, 0.0, 1.5, -1.9], "DD-r²SCAN": [27.3, 22.7, 22.1, -0.2, 1.6, -2.2], "r²SCAN": [25.5, 21.2, 21.2, -0.1, 1.5, -2.0]}, "relaxation_volume_Å3": {"HSE06": 13.9, "DD-r²SCAN": 13.9, "r²SCAN": 14.2}, "relaxation_volume_with_the_Fermi_level_at_the_conduction_band_Å3": {"HSE06": 22.1, "DD-r²SCAN": 21.9, "r²SCAN": 22.1}, "slopes_of_the_formation_energy": {"meV_per_%_of_biaxial_strain": {"(0 0 1)": {"HSE06": -366, "DD-r²SCAN": -394, "r²SCAN": -367}}, "meV_per_%_of_strain_under_uniaxial_stress": {"[1 0 0]": {"HSE06": -155, "DD-r²SCAN": -169, "r²SCAN": -157}, "[0 1 0]": {"HSE06": -139, "DD-r²SCAN": -151, "r²SCAN": -141}, "[1 1 0]": {"HSE06": -91, "DD-r²SCAN": -97, "r²SCAN": -90}}}}, {"charge": 0, "net_spin_μB": 0, "structure_in_HSE06": {"point_group_within_0.1_Å": "1", "in_words": "One La has 2 O at 2.15 to 2.16 Å, 3 O at 2.45 to 2.57 Å, 4 O at 2.77 to 3.00 Å and 6 Al at 2.92 to 3.11 Å, and lies 0.61 Å from a site of Al, which in the perfect crystal has 6 neighbours at a mean 1.91 Å. A site of O, which in the perfect crystal has 4 neighbours at a mean 1.91 Å, is empty, with 1 La at 1.52 Å and 3 Al at 1.89 to 2.08 Å from its middle. The host's other largest moves are O by 0.41 Å and O by 0.41 Å.", "nearest_atoms_Å": ["La 0.42 0.62 -0.13", "Al 0.41 -2.08 0.98", "Al -1.88 -0.73 1.42", "Al -1.97 -0.68 -1.25", "O 2.56 0.64 0.14", "O -0.44 2.58 0.15", "O -1.04 0.68 -2.10", "O 1.30 -0.56 -2.10", "O -2.57 0.64 0.11", "O 1.22 2.08 -2.09", "O -1.10 0.85 2.18", "O 1.22 -0.68 2.21", "O 1.39 2.10 2.20", "Al 2.94 -0.64 -1.24", "Al -1.98 2.19 1.00", "Al 0.49 3.53 -1.24"]}, "elastic_dipole_eV": {"HSE06": [27.5, 28.1, 14.2, 0.5, 0.8, 0.0], "DD-r²SCAN": [29.6, 30.1, 15.4, 0.5, 0.8, -0.1], "r²SCAN": [27.7, 28.2, 14.5, 0.5, 0.8, -0.1]}, "relaxation_volume_Å3": {"HSE06": 14.3, "DD-r²SCAN": 14.3, "r²SCAN": 14.5}, "slopes_of_the_formation_energy": {"meV_per_%_of_biaxial_strain": {"(0 0 1)": {"HSE06": -487, "DD-r²SCAN": -523, "r²SCAN": -491}}, "meV_per_%_of_strain_under_uniaxial_stress": {"[1 0 0]": {"HSE06": -166, "DD-r²SCAN": -180, "r²SCAN": -169}, "[0 1 0]": {"HSE06": -175, "DD-r²SCAN": -189, "r²SCAN": -178}, "[1 1 0]": {"HSE06": -172, "DD-r²SCAN": -184, "r²SCAN": -173}}}}], "levels": [{"transition": "(+2/+1)", "above_the_valence_band_eV": {"HSE06": 4.23, "DD-r²SCAN": 5.29, "r²SCAN": 3.37}, "growth_of_its_distance_from_the_valence_band_meV_per_GPa": {"HSE06": -11, "DD-r²SCAN": -9, "r²SCAN": -10}, "growth_of_its_distance_from_the_conduction_band_meV_per_GPa": {"HSE06": 62, "DD-r²SCAN": 59, "r²SCAN": 60}}, {"transition": "(+1/0)", "above_the_valence_band_eV": {"HSE06": 4.69, "DD-r²SCAN": 5.94, "r²SCAN": 4.01}, "growth_of_its_distance_from_the_valence_band_meV_per_GPa": {"HSE06": 2, "DD-r²SCAN": 3, "r²SCAN": 2}, "growth_of_its_distance_from_the_conduction_band_meV_per_GPa": {"HSE06": 49, "DD-r²SCAN": 48, "r²SCAN": 47}}], "agreement_of_the_methods": "Each of the defect's volumes and slopes has 3 methods. Of the 20 that aren't close to zero, they agree on every sign, and their range is a median 7% of the largest size. They agree on the order of the charges' volumes.", "series_in_HSE06": {"hydrostatic_pressure": {"volume_change_%": [-1.5, 0.0, 1.5], "pressure_GPa": [3.99, 0.0, -3.74], "band_gap_eV": [8.369, 8.17, 7.973], "charge_+2": {"change_in_formation_energy_meV": [373, 0, -375], "the_same_at_the_conduction_band_meV": [771, 0, -769], "mean_distance_from_La_to_its_4_nearest_O_Å": [2.268, 2.277, 2.285], "mean_distance_from_an_empty_site_of_O_to_its_neighbours_less_any_that_has_left_its_site_Å": [1.839, 1.856, 1.874]}, "charge_+1": {"change_in_formation_energy_meV": [336, 0, -334], "the_same_at_the_conduction_band_meV": [535, 0, -531], "mean_distance_from_La_to_its_2_nearest_O_Å": [2.147, 2.156, 2.164], "mean_distance_from_an_empty_site_of_O_to_its_neighbours_Å": [1.925, 1.939, 1.953]}, "charge_0": {"change_in_formation_energy_meV": [345, 0, -343], "mean_distance_from_La_to_its_2_nearest_O_Å": [2.146, 2.155, 2.164], "mean_distance_from_an_empty_site_of_O_to_its_neighbours_Å": [1.846, 1.859, 1.872]}, "(+2/+1)_above_the_valence_band_eV": [4.193, 4.229, 4.271], "(+1/0)_above_the_valence_band_eV": [4.697, 4.688, 4.679]}, "biaxial_strain_on_(0 0 1)": {"strain_%": [-2.0, -1.0, 0.0, 1.0, 2.0], "stress_GPa": [-13.01, -6.29, 0.0, 5.88, 11.37], "volume_change_per_unit_strain": 1.52, "band_gap_eV": [8.594, 8.408, 8.17, 7.843, 7.519], "rise_of_the_valence_top_beyond_its_mean_slope_meV": [222, 88, 0, -2, -6], "charge_+2": {"change_in_formation_energy_meV": [597, 272, 0, -136, -314], "the_same_at_the_conduction_band_meV": [1445, 747, 0, -790, -1616], "mean_distance_from_La_to_its_4_nearest_O_Å": [2.264, 2.27, 2.277, 2.284, 2.293], "mean_distance_from_an_empty_site_of_O_to_its_neighbours_less_any_that_has_left_its_site_Å": [1.808, 1.831, 1.856, 1.882, 1.908]}, "charge_+1": {"change_in_formation_energy_meV": [935, 450, 0, -369, -747], "the_same_at_the_conduction_band_meV": [1359, 688, 0, -696, -1398], "mean_distance_from_La_to_its_2_nearest_O_Å": [2.138, 2.146, 2.156, 2.167, 2.179], "mean_distance_from_an_empty_site_of_O_to_its_neighbours_Å": [1.903, 1.921, 1.939, 1.956, 1.973]}, "charge_0": {"change_in_formation_energy_meV": [982, 489, 0, -486, -967], "mean_distance_from_La_to_its_2_nearest_O_Å": [2.131, 2.143, 2.155, 2.168, 2.181], "mean_distance_from_an_empty_site_of_O_to_its_neighbours_Å": [1.831, 1.845, 1.859, 1.874, 1.889]}, "(+2/+1)_above_the_valence_band_eV": [4.567, 4.407, 4.229, 3.996, 3.796], "(+1/0)_above_the_valence_band_eV": [4.735, 4.728, 4.688, 4.572, 4.468]}, "uniaxial_stress_along_[1 0 0]_unless_another_is_named": {"strain_%": [-1.0, 0.0, 1.0], "stress_GPa": [-4.3, 0.0, 4.23], "volume_change_per_unit_strain": 0.53, "band_gap_eV": [8.242, 8.17, 8.053], "rise_of_the_valence_top_beyond_its_mean_slope_meV": [40, 0, 0], "charge_+2": {"direction": ["[1 1 0]", null, "[0 1 0]"], "change_in_formation_energy_meV": [90, 0, -72], "the_same_at_the_conduction_band_meV": [234, 0, -305], "mean_distance_from_La_to_its_4_nearest_O_Å": [2.275, 2.277, 2.281], "mean_distance_from_an_empty_site_of_O_to_its_neighbours_less_any_that_has_left_its_site_Å": [1.849, 1.856, 1.866]}, "charge_+1": {"direction": ["[1 1 0]", null, "[1 0 0]"], "change_in_formation_energy_meV": [130, 0, -157], "the_same_at_the_conduction_band_meV": [202, 0, -274], "mean_distance_from_La_to_its_2_nearest_O_Å": [2.152, 2.156, 2.16], "mean_distance_from_an_empty_site_of_O_to_its_neighbours_Å": [1.937, 1.939, 1.948]}, "charge_0": {"direction": ["[1 0 0]", null, "[0 1 0]"], "change_in_formation_energy_meV": [165, 0, -176], "mean_distance_from_La_to_its_2_nearest_O_Å": [2.15, 2.155, 2.16], "mean_distance_from_an_empty_site_of_O_to_its_neighbours_Å": [1.851, 1.859, 1.865]}, "(+2/+1)_above_the_valence_band_eV": [4.269, 4.229, 4.144], "(+1/0)_above_the_valence_band_eV": [4.724, 4.688, 4.669]}}, "run_times": ["HSE06 relaxation and search for lower states of the perfect supercell, in the DFT code (190 atoms): 35 s on one H200.", "HSE06 relaxation and search for lower states, in the DFT code, 3 runs (189 atoms): 27 to 46 s each on one H100.", "HSE06 relaxations and searches for lower states under strain of the perfect supercell, in the DFT code (190 atoms): 43 s on one H100.", "HSE06 relaxations and searches for lower states under strain of the perfect supercell, in the DFT code, 4 runs (190 atoms): 38 to 74 s each on one H200.", "HSE06 relaxations and searches for lower states under strain, in the DFT code, 3 runs (189 atoms): 162 to 174 s each on one H100.", "DD-r²SCAN relaxation and search for lower states of the perfect supercell, in the DFT code (190 atoms): 36 s on one H200.", "DD-r²SCAN relaxation and search for lower states, in the DFT code, 3 runs (189 atoms): 38 to 56 s each on one H100.", "r²SCAN relaxation and search for lower states of the perfect supercell, in the DFT code (190 atoms): 118 s on 8 vCPUs (AMD EPYC).", "r²SCAN relaxation and search for lower states, in the DFT code, 3 runs (189 atoms): 134 to 306 s each on 8 vCPUs (AMD EPYC 9755)."]}